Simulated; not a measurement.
{"material": "P4/mmm TiAl(001) on Pna2₁ BiInO₃(100)", "family": "metals on semiconductors and insulators", "design": {"substrate": "BiInO3", "film": "TiAl", "fit": 1}, "method": "One abrupt interface between two stoichiometric slabs in vacuum, at 0 K, with the film strained to the substrate. Indices are on the axes of each space group's standard setting. Each crystal was relaxed beforehand in r²SCAN+rVV10 in VASP. The learned potential PET-MAD ranked its faces and endings, and with D3 chose the arrangement, and but for magnetic metals and some other magnets set the film's thinning and inner displacements and each slab's far face, which DFT holds as they are. r²SCAN+rVV10 in our DFT code (PAW, 480 eV, dipole correction) relaxed up to 6 Å on each side of the interface, and the same atoms of each slab alone, for up to three pairs of endings. The values are those of the pair with the highest work of separation less the cost of its two cuts, which is the potential's less what the bare slabs gain in DFT. Band edges are those of the unstrained bulk crystals in HSE06, plus any spin–orbit shift from r²SCAN in VASP, lined up by the atoms' potentials in each slab's middle, and followed to the interface along any field there.", "check_against_measurements": {"summary": "The barriers were compared with published measurements on 249 pairs, whatever face was measured and with a pair's two barriers related by its measured gap, and were 0.45 eV off for electrons and 0.53 for holes (root mean square), with the largest misses on wide gaps. Their differences between two substrates under one metal beat predicting none, though for electrons only narrowly without the gaps of over 5 eV, but those between two metals on one substrate didn't: they were 0.44 eV off against 0.38, though 70% of those measured at 0.2 eV or more had the right sign. The works were compared with those of 62 pairs, mostly from liquid drops on ceramics or glass and then raised by 28% (the median by which the solid metals' calculated surface energies exceed their liquids' measured surface tensions), and were 0.76 J/m² too high on average, most of all on nitrides, SiC and diamond, and their differences were worse than predicting none (1.04 against 0.54 J/m²). The dipole is unchecked. Where two metals' barriers were calculated to differ by 0.65 eV or more, the measured difference was typically a third of that, so a ranking of metals is the calculation's, and may not hold in real contacts. The 25 electron barriers that were calculated at 0.6 eV or less, with 1.5 eV or more for holes, were 0.5 eV too low on average. About a fifth of the library was added after this comparison: most of its magnets, ordered alloys and semimetals, every crystal of over 24 atoms, and those with Pr, Nd or a noble gas. Eleven electron barriers with those metals, seven of them Cr's, were then 0.77 eV off, or 0.43 without Cr on BN, which was 2.2 eV too low. Three more were stopped unfinished.", "properties": {"electron barrier": {"bar": "missed, with an error in a change of substrate of 0.63 eV, against a bar of 0.40 and 1.31 for predicting no change", "least_change_taken_as_resolved": "0.65 eV"}, "hole barrier": {"bar": "missed, with an error in a change of substrate of 0.80 eV, against a bar of 0.40 and 1.71 for predicting no change", "least_change_taken_as_resolved": "0.8 eV"}}, "failed": {"a barrier's change between two metals on one substrate": "an error of 0.44 eV, against a bar of 0.40 and 0.38 for predicting no change", "work of separation": "an error in a change of 1.04 J/m², against a bar of 0.45 and 0.54 for predicting no change"}}, "warnings": ["Nothing tests how far the two crystals would react in time, or whether this interface could be grown. Other faces, endings or oxygen contents can give very different values."], "caution": "Some of these results are doubtful; see the notes after them.", "substrate": {"formula": "BiInO3", "space_group": "Pna2_1", "lattice_lengths_A": [5.972, 5.618, 8.322], "face": "(100)", "cells_in_the_ending": 1, "outer_planes_before_relaxing": "O₂, BiO at 0.9 Å, In₂O at 1.3 Å, Bi at 1.6 Å", "on_the_relaxed_bare_face": "each element's outermost atom lies at a depth of 0.0 Å for O, 0.5 Å for Bi and 1.1 Å for In", "r2scan_rvv10_gap_without_spin_orbit_coupling_eV": 3.42, "spin_orbit_coupling_included": true, "bare_ionisation_energy_eV": 6.92}, "film": {"formula": "TiAl", "space_group": "P4/mmm", "lattice_lengths_A": [2.806, 2.806, 4.061], "face": "(001)", "cells_in_the_ending": 1, "outer_planes_before_relaxing": "Ti, Al at 2.0 Å", "on_the_relaxed_bare_face": "each element's outermost atom lies at a depth of 0.0 Å for Ti and 2.0 Å for Al", "note": "The lattice lengths are the unstrained crystal's, and the bare levels the strained film's.", "bare_work_function_eV": 4.7}, "fit": "6 cells of TiAl(001) on 1 of BiInO₃(100), with [100] along [010], in 46.8 Å² and 106 atoms; the film is strained by +0.1% and −1.1% in the plane and +0.7% along its normal", "values": {"hole_barrier_eV": 1.9, "work_of_separation_J_per_m2": 4.38, "shortest_distance_across_A": 1.86, "interface_dipole_eV": -0.31}, "standard_errors": {}, "definitions": {"hole_barrier_eV": "The Fermi level less the substrate's valence edge.", "work_of_separation_J_per_m2": "The energy to part the interface into two relaxed slabs, with the film still strained.", "shortest_distance_across_A": "The shortest distance between an atom of the substrate and one of the film.", "interface_dipole_eV": "How far joining raises the film's levels against the substrate's, from where a common vacuum level puts them."}, "search": ["the learned potential PET-MAD, with D3's dispersion, relaxed 32 placings of 2 pairs of endings, and has a work of separation of 4.40 J/m² for this one", "BiInO₃ ends, before relaxing and in one cell of its face, in O₂, BiO at 0.9 Å, In₂O at 1.3 Å, Bi at 1.6 Å", "TiAl ends, before relaxing and in one cell of its face, in Ti, Al at 2.0 Å"], "bonding": "shortest distance across 1.86 Å (Ti–O, the film's atom first); contacts within 1.17 times their covalent radii and 0.7 Å of both atoms' shortest: Ti–O 21.4 per nm² at 1.86–2.10 Å", "structure": {"cell_A": [[5.618, 0.0, 0.0], [0.0, 8.322, 0.0], [0.0, 0.0, 44.8]], "symbols": "O O Bi O In In O Bi O O O O Bi O In In O Bi O O O O Bi O In In O Bi O O O O Bi O In In O Bi O O O O Bi O In In O Bi O O O O Bi O In In O Bi O O O O Bi O In In O Bi O O Al Ti Al Ti Al Ti Al Ti Al Ti Al Ti Al Ti Al Ti Al Ti Al Ti Al Ti Al Ti Al Ti Al Ti Al Ti Al Ti Al Ti Al Ti", "substrate_atoms": 70, "positions_from_the_learned_potential_A": [[3.83, 5.84, 6.54], [3.94, 1.86, 6.61], [3.04, 0.0, 7.07], [0.73, 3.95, 7.24], [5.56, 5.93, 7.66], [0.02, 2.03, 7.74], [4.98, 8.03, 7.93], [2.85, 4.31, 7.73], [1.87, 6.19, 8.51], [1.8, 1.15, 8.63], [4.52, 5.35, 9.43], [4.77, 1.95, 9.69], [5.58, 8.25, 10.24], [2.13, 3.85, 10.23], [2.78, 5.98, 10.54], [2.78, 1.85, 10.5], [3.44, 8.02, 10.82], [5.61, 4.11, 10.95], [0.9, 6.11, 11.55], [1.09, 1.2, 11.78], [3.9, 5.37, 12.31], [3.71, 1.94, 12.56], [2.82, 8.31, 13.19], [0.64, 3.87, 13.26], [5.62, 6.02, 13.54], [0.0, 1.86, 13.54], [4.98, 8.03, 13.82], [2.8, 4.15, 13.89], [1.91, 6.1, 14.52], [1.72, 1.2, 14.77], [4.52, 5.37, 15.29], [4.72, 1.94, 15.54], [5.61, 8.31, 16.17], [2.17, 3.87, 16.25], [2.81, 6.02, 16.52], [2.81, 1.86, 16.52], [3.45, 8.03, 16.8], [0.01, 4.15, 16.87], [0.9, 6.1, 17.5], [1.09, 1.2, 17.75], [3.9, 5.37, 18.28], [3.71, 1.94, 18.53], [2.82, 8.31, 19.16], [0.64, 3.87, 19.23], [5.62, 6.02, 19.51], [0.0, 1.86, 19.51], [4.98, 8.03, 19.79], [2.8, 4.15, 19.86], [1.91, 6.1, 20.49], [1.72, 1.2, 20.74], [4.52, 5.37, 21.27], [4.75, 1.98, 21.56], [5.42, 8.24, 22.59], [2.52, 3.85, 22.36], [2.87, 5.94, 22.5], [2.81, 1.79, 22.46], [3.16, 8.01, 22.49], [0.15, 3.84, 22.28], [1.38, 6.46, 23.94], [1.33, 1.23, 23.92], [4.28, 6.52, 24.17], [4.31, 1.14, 24.17], [2.78, 7.97, 24.84], [5.34, 3.85, 24.31], [0.06, 5.6, 25.47], [0.04, 2.12, 25.51], [5.58, 8.02, 26.82], [2.8, 3.82, 25.98], [2.81, 6.67, 27.63], [2.8, 0.99, 27.66], [5.61, 6.6, 38.26], [4.2, 7.99, 36.33], [5.61, 6.6, 34.27], [4.21, 7.99, 32.26], [5.61, 6.61, 30.12], [4.22, 7.99, 28.08], [5.61, 3.83, 38.26], [4.2, 5.22, 36.33], [5.61, 3.83, 34.27], [4.21, 5.21, 32.23], [5.61, 3.83, 30.15], [4.18, 5.2, 28.17], [5.61, 1.06, 38.26], [4.2, 2.44, 36.33], [5.61, 1.05, 34.27], [4.21, 2.45, 32.23], [5.61, 1.05, 30.13], [4.16, 2.46, 28.18], [2.8, 6.6, 38.26], [1.39, 7.99, 36.33], [2.8, 6.6, 34.27], [1.38, 7.99, 32.27], [2.79, 6.61, 30.3], [1.37, 7.99, 28.04], [2.8, 3.83, 38.26], [1.39, 5.22, 36.33], [2.8, 3.83, 34.27], [1.39, 5.21, 32.23], [2.8, 3.83, 30.18], [1.42, 5.2, 28.16], [2.8, 1.06, 38.26], [1.39, 2.44, 36.33], [2.8, 1.05, 34.27], [1.38, 2.44, 32.23], [2.79, 1.05, 30.31], [1.4, 2.45, 28.17]], "relaxed_positions_A": [[3.83, 5.84, 6.54], [3.94, 1.86, 6.61], [3.04, 0.0, 7.07], [0.73, 3.95, 7.24], [5.56, 5.93, 7.66], [0.02, 2.03, 7.74], [4.98, 8.03, 7.93], [2.85, 4.31, 7.73], [1.87, 6.19, 8.51], [1.8, 1.15, 8.63], [4.52, 5.35, 9.43], [4.77, 1.95, 9.69], [5.58, 8.25, 10.24], [2.13, 3.85, 10.23], [2.78, 5.98, 10.54], [2.78, 1.85, 10.5], [3.44, 8.02, 10.82], [5.61, 4.11, 10.95], [0.9, 6.11, 11.55], [1.09, 1.2, 11.78], [3.9, 5.37, 12.31], [3.71, 1.94, 12.56], [2.82, 8.31, 13.19], [0.64, 3.87, 13.26], [5.62, 6.02, 13.54], [0.0, 1.86, 13.54], [4.98, 8.03, 13.82], [2.8, 4.15, 13.89], [1.91, 6.1, 14.52], [1.72, 1.2, 14.77], [4.52, 5.37, 15.29], [4.72, 1.94, 15.54], [5.61, 8.31, 16.17], [2.17, 3.87, 16.25], [2.81, 6.02, 16.52], [2.81, 1.86, 16.52], [3.45, 8.03, 16.8], [0.01, 4.15, 16.87], [0.9, 6.1, 17.5], [1.09, 1.2, 17.75], [3.9, 5.37, 18.28], [3.71, 1.94, 18.53], [2.82, 8.31, 19.16], [0.64, 3.87, 19.23], [5.62, 6.02, 19.51], [0.0, 1.86, 19.51], [4.98, 8.03, 19.79], [2.8, 4.15, 19.86], [1.91, 6.1, 20.49], [1.72, 1.2, 20.74], [4.52, 5.37, 21.27], [4.76, 1.98, 21.55], [5.44, 8.25, 22.59], [2.54, 3.85, 22.37], [2.87, 5.94, 22.5], [2.82, 1.79, 22.45], [3.15, 8.01, 22.5], [0.15, 3.84, 22.28], [1.37, 6.48, 23.93], [1.33, 1.24, 23.9], [4.26, 6.51, 24.19], [4.31, 1.14, 24.17], [2.78, 7.98, 24.82], [5.32, 3.85, 24.31], [0.07, 5.61, 25.46], [0.06, 2.11, 25.5], [5.6, 8.01, 26.81], [2.79, 3.82, 26.0], [2.81, 6.65, 27.6], [2.81, 1.01, 27.65], [5.59, 6.61, 38.28], [4.19, 7.99, 36.35], [5.59, 6.61, 34.29], [4.2, 7.99, 32.3], [5.6, 6.62, 30.13], [4.23, 7.99, 28.07], [5.59, 3.83, 38.28], [4.19, 5.22, 36.35], [5.59, 3.83, 34.29], [4.2, 5.22, 32.27], [5.6, 3.84, 30.18], [4.17, 5.21, 28.17], [5.59, 1.06, 38.28], [4.19, 2.45, 36.35], [5.59, 1.06, 34.29], [4.2, 2.45, 32.27], [5.6, 1.04, 30.14], [4.17, 2.46, 28.18], [2.78, 6.61, 38.28], [1.38, 7.99, 36.35], [2.78, 6.61, 34.29], [1.37, 7.99, 32.31], [2.78, 6.63, 30.31], [1.37, 7.99, 28.06], [2.78, 3.83, 38.28], [1.38, 5.22, 36.35], [2.78, 3.83, 34.29], [1.37, 5.21, 32.27], [2.78, 3.84, 30.18], [1.4, 5.21, 28.17], [2.78, 1.06, 38.28], [1.38, 2.45, 36.35], [2.78, 1.06, 34.29], [1.37, 2.45, 32.27], [2.78, 1.03, 30.32], [1.38, 2.45, 28.19]], "largest_force_eV_per_A": 0.032}, "notes_on_the_results": {"known_limit": "Against measurements of liquid metals on crystals with a gap, this method's works of separation did worse than predicting no change. They are those of ideal, clean faces, and can be many times the measured ones, above all on diamond, SiC and nitrides. ", "warnings": ["The joined cell has rearranged, moving an atom of O in BiInO₃ by 1.6 Å, and another search could end elsewhere.", "The crystals have begun to react or mix, and the values include that. These atoms have lost at least half of their shortest bonds to their own crystal, and are bonded to the other: 1 Bi of BiInO₃ (from O to Ti) and 2 O of BiInO₃ (from Bi to Ti)."]}, "run_times": ["structure search with the learned potential PET-MAD and D3 (106 atoms): 293 s on 16 vCPUs (AMD EPYC).", "r²SCAN+rVV10 potentials and edges of a bulk crystal in our DFT code (20 atoms): 10 s on 16 vCPUs (AMD EPYC).", "HSE06 band edges of a bulk crystal in our DFT code (20 atoms): 13 s on 60 vCPUs (AMD EPYC).", "r²SCAN+rVV10 relaxation of a slab in our DFT code, 3 runs (36 to 106 atoms): 21 to 299 s each on 16 vCPUs (Intel Xeon).", "r²SCAN+rVV10 single point of a slab in our DFT code, 3 runs (36 to 106 atoms): 28 to 358 s each on 16 vCPUs (Intel Xeon)."]}